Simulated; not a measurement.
{"material": "I-42d CuBSe₂(101) on I4mm BaSrTi₂O₆(100) [perovskite (110)]", "family": "junctions of semiconductors and insulators", "design": {"substrate": "BaSrTi2O6", "film": "CuBSe2", "fit": 1}, "method": "One abrupt interface between two stoichiometric slabs in vacuum, at 0 K, with the film strained to the substrate. Indices are on the axes of each space group's standard setting. Each crystal was relaxed beforehand in r²SCAN+rVV10 in VASP. The learned potential PET-MAD ranked its faces and endings, and with D3 chose the arrangement, and but for magnetic metals and some other magnets set the film's thinning and inner displacements and each slab's far face, which DFT holds as they are. r²SCAN+rVV10 in our DFT code (PAW, 480 eV, dipole correction) relaxed up to 6 Å on each side of the interface, and the same atoms of each slab alone, for up to three pairs of endings. The values are those of the pair with the highest work of separation less the cost of its two cuts, which is the potential's less what the bare slabs gain in DFT. Band edges are those of the unstrained bulk crystals in HSE06, plus any spin–orbit shift from r²SCAN in VASP, lined up by the atoms' potentials in each slab's middle, and followed to the interface along any field there.", "check_against_measurements": {"summary": "The valence offsets were compared with published measurements on 103 pairs, whatever face was measured, and the conduction offsets on 40, many of them derived from measured gaps. They were 0.91 and 0.93 eV off (root mean square). Half of the valence offsets were within 0.38 eV, but 19 missed by over 1 eV, and the worst by 3.9 eV. Sorted afterwards, those with a face that is said to be made neutral by a partly filled plane, or with a warning of a field, did no better than predicting no change, and those with a gap of over 6 eV were about 1.2 eV off. The work and the dipole are unchecked. About a fifth of the library was added after this comparison: most of its magnets, ordered alloys and semimetals, every crystal of over 24 atoms, and those with Pr, Nd or a noble gas.", "properties": {"valence offset": {"bar": "missed, with a mean error in a change of 0.92 eV, against a bar of 0.35 and 1.76 for predicting no change", "least_change_taken_as_resolved": "0.95 eV"}, "conduction offset": {"bar": "missed, with a mean error in a change of 0.70 eV, against a bar of 0.35 and 1.42 for predicting no change", "least_change_taken_as_resolved": "0.95 eV"}}}, "known_limit": "Our DFT code often warns that a k-mesh, which is shifted off Γ, lacks the crystal's symmetry. For 107 bulk crystals with that warning, the HSE06 gaps were within 0.1 eV of VASP's. Its effect on the slabs is untested.", "warnings": ["BaSrTi₂O₆ is a small ordered cell, which stands for a crystal whose mixed atoms are usually disordered. Its gap and band edges may differ from a random one's by a few tenths of an eV.", "Nothing tests how far the two crystals would react in time, or whether this interface could be grown. Other faces, endings or oxygen contents can give very different values."], "caution": "Some of these results are doubtful; see the notes after them.", "substrate": {"formula": "BaSrTi2O6", "space_group": "I4mm", "lattice_lengths_A": [5.577, 5.577, 7.928], "face": "(100)", "cells_in_the_ending": 1, "outer_planes_before_relaxing": "O₂, BaSrTi₂O₂ at 1.4 Å, O₄ at 2.8 Å (the cut goes through a plane of O₄, and leaves it partly filled, with O₂)", "on_the_relaxed_bare_face": "each element's outermost atom lies at a depth of 0.0 Å for O, 0.9 Å for Ba, 1.1 Å for Sr and 1.2 Å for Ti", "hse06_gap_eV": 3.31, "r2scan_rvv10_gap_without_spin_orbit_coupling_eV": 2.23, "spin_orbit_coupling_included": true, "bare_ionisation_energy_eV": 7.02, "bare_electron_affinity_eV": 3.72}, "film": {"formula": "CuBSe2", "space_group": "I-42d", "lattice_lengths_A": [5.273, 5.273, 9.643], "face": "(101)", "cells_in_the_ending": 1, "outer_planes_before_relaxing": "Se, B at 0.4 Å, Se at 0.9 Å, B at 1.5 Å", "on_the_relaxed_bare_face": "each element's outermost atom lies at a depth of 0.0 Å for Se, 0.9 Å for B and 2.5 Å for Cu", "note": "The lattice lengths are the unstrained crystal's, and the bare levels the strained film's.", "hse06_gap_eV": 2.34, "r2scan_rvv10_gap_without_spin_orbit_coupling_eV": 1.66, "spin_orbit_coupling_included": true, "bare_ionisation_energy_eV": 5.77, "bare_electron_affinity_eV": 3.42}, "fit": "3 cells of CuBSe₂(101) on 2 of BaSrTi₂O₆(100), with [1-3-1] along [011], in 88.4 Å² and 236 atoms; the film is strained by +1.5% and +0.2% in the plane and −0.5% along its normal", "values": {"valence_offset_eV": 2.52, "conduction_offset_eV": 1.56, "work_of_separation_J_per_m2": 0.63, "shortest_distance_across_A": 1.36, "interface_dipole_eV": 1.26, "alignment": "staggered (type II), with the lower conduction edge in BaSrTi₂O₆ and the higher valence edge in CuBSe₂"}, "standard_errors": {"work_of_separation_J_per_m2": 0.01, "valence_offset_eV": 0.23, "conduction_offset_eV": 0.23, "interface_dipole_eV": 0.25, "shortest_distance_across_A": 0.26}, "definitions": {"valence_offset_eV": "The film's valence edge less the substrate's.", "conduction_offset_eV": "The film's conduction edge less the substrate's.", "work_of_separation_J_per_m2": "The energy to part the interface into two relaxed slabs, with the film still strained.", "shortest_distance_across_A": "The shortest distance between an atom of the substrate and one of the film.", "interface_dipole_eV": "How far joining raises the film's levels against the substrate's, from where a common vacuum level puts them.", "standard_errors": "Rough allowances for tied endings, a field in a slab, charge in r²SCAN's bands or a semimetal's gap on the k-mesh. They aren't statistical, and leave out the method's own error."}, "search": ["the learned potential PET-MAD, with D3's dispersion, relaxed 64 placings of 2 pairs of endings, and has a work of separation of 0.66 J/m² for this one", "BaSrTi₂O₆ ends, before relaxing and in one cell of its face, in O₂, BaSrTi₂O₂ at 1.4 Å, O₄ at 2.8 Å (the cut goes through a plane of O₄, and leaves it partly filled, with O₂)", "CuBSe₂ ends, before relaxing and in one cell of its face, in Se, B at 0.4 Å, Se at 0.9 Å, B at 1.5 Å", "BaSrTi₂O₆'s indices are on its ordered cell's axes, and its (100) is the (110) face of its parent perovskite"], "other_endings": ["in the same DFT with CuBSe₂ ending in Cu, Se at 0.6 Å, Cu at 1.2 Å, Se at 1.9 Å, which ranks 0.02 J/m² behind: valence offset +2.73 eV, conduction offset +1.77 eV, dipole +0.97 eV and work of separation 0.61 J/m², with a bare ionisation energy of 5.26 eV for CuBSe₂ and Cu–O nearest across (its joined cell's furthest atom, of Cu, moved 1.21 Å; less sure, for charge in r²SCAN's own bands and a rearranged joined cell)", "another pair of endings ties with the first, in this ranking or in the potential's alone, so its values could have come first"], "bonding": "shortest distance across 1.36 Å (B–O, the film's atom first); contacts within 1.17 times their covalent radii and 0.7 Å of both atoms' shortest: B–O 1.1 per nm² at 1.36 Å, Se–Ti 1.1 per nm² at 3.24 Å, Se–Sr 2.3 per nm² at 3.37–3.46 Å, Se–Ba 3.4 per nm² at 3.42–3.79 Å", "structure": {"cell_A": [[5.577, 7.928, 0.0], [-5.577, 7.928, 0.0], [0.0, 0.0, 51.2]], "symbols": "O O Ba Sr Ti Ti O O O O O O Ba Sr Ti Ti O O O O O O Ba Sr Ti Ti O O O O O O Ba Sr Ti Ti O O O O O O Ba Sr Ti Ti O O O O O O Ba Sr Ti Ti O O O O O O Ba Sr Ti Ti O O O O O O Ba Sr Ti Ti O O O O O O Ba Sr Ti Ti O O O O O O Ba Sr Ti Ti O O O O O O Ba Sr Ti Ti O O O O O O Ba Sr Ti Ti O O O O O O Ba Sr Ti Ti O O O O O O Ba Sr Ti Ti O O O O Cu Se Cu Se B Se B Se Cu Se Cu Se B Se B Se Cu Se Cu Se B Se B Se Cu Se Cu Se B Se B Se Cu Se Cu Se B Se B Se Cu Se Cu Se B Se B Se Cu Se Cu Se B Se B Se Cu Se Cu Se B Se B Se Cu Se Cu Se B Se B Se Cu Se Cu Se B Se B Se Cu Se Cu Se B Se B Se Cu Se Cu Se B Se B Se", "substrate_atoms": 140, "positions_from_the_learned_potential_A": [[1.21, 2.05, 6.65], [-1.24, 13.71, 6.65], [-0.0, 7.88, 7.57], [-0.03, 3.92, 7.82], [3.04, 5.9, 7.82], [-3.07, 9.89, 7.81], [2.77, 7.87, 7.69], [-2.77, 11.82, 7.81], [4.06, 5.95, 9.3], [1.21, 5.86, 9.0], [-4.08, 9.79, 9.3], [-1.24, 9.83, 9.02], [-2.8, 11.86, 10.57], [2.8, 7.92, 10.57], [-0.06, 1.98, 10.53], [0.05, 5.98, 10.53], [-0.01, 3.87, 10.53], [0.02, 7.84, 10.54], [-4.18, 9.84, 11.94], [-1.4, 9.84, 11.94], [-1.39, 13.8, 11.94], [1.39, 5.87, 11.94], [-0.0, 7.89, 13.33], [0.0, 3.95, 13.33], [2.79, 5.95, 13.33], [-2.79, 9.91, 13.33], [2.79, 7.84, 13.33], [-2.79, 11.81, 13.33], [-1.39, 13.8, 14.73], [1.39, 5.87, 14.73], [-4.18, 9.84, 14.73], [-1.4, 9.84, 14.73], [-2.79, 11.86, 16.12], [2.79, 7.92, 16.12], [0.0, 1.98, 16.12], [0.0, 5.95, 16.12], [0.0, 3.88, 16.12], [-0.0, 7.84, 16.12], [-4.18, 9.84, 17.51], [-1.4, 9.84, 17.51], [-1.39, 13.8, 17.52], [1.39, 5.87, 17.52], [-0.0, 7.89, 18.91], [-0.0, 3.95, 18.91], [2.79, 5.95, 18.91], [-2.79, 9.91, 18.91], [2.79, 7.84, 18.91], [-2.79, 11.81, 18.91], [-1.41, 13.82, 20.37], [1.38, 5.87, 20.26], [-4.13, 9.81, 20.37], [-1.39, 9.83, 20.33], [-2.76, 11.87, 21.66], [2.77, 7.88, 21.68], [-0.02, 2.01, 21.61], [-0.05, 5.96, 21.75], [0.04, 3.86, 21.67], [-0.03, 7.84, 21.77], [1.25, 1.93, 23.26], [-1.43, 9.84, 23.2], [-1.18, 13.78, 23.26], [1.56, 5.94, 22.94], [-0.03, 7.9, 24.7], [0.04, 4.01, 24.75], [2.6, 5.96, 24.41], [-2.88, 9.91, 24.34], [2.84, 7.88, 24.45], [-2.77, 11.78, 24.45], [1.36, 5.89, 25.63], [-3.44, 9.6, 26.17], [1.21, 9.98, 6.65], [-1.24, 5.78, 6.65], [-0.0, 15.81, 7.57], [-0.03, 11.84, 7.82], [-2.54, 5.9, 7.82], [2.51, 9.89, 7.81], [-2.81, 7.87, 7.69], [2.8, 11.82, 7.81], [-1.52, 5.95, 9.3], [1.21, 13.79, 9.0], [1.5, 9.79, 9.3], [-1.24, 1.91, 9.02], [2.77, 11.86, 10.57], [-2.78, 7.92, 10.57], [-0.06, 9.91, 10.53], [0.05, 13.91, 10.53], [-0.01, 11.8, 10.53], [0.02, 15.77, 10.54], [1.4, 9.84, 11.94], [4.18, 9.84, 11.94], [-1.39, 5.87, 11.94], [1.39, 13.8, 11.94], [-0.0, 15.82, 13.33], [-0.0, 11.88, 13.33], [-2.79, 5.95, 13.33], [2.79, 9.91, 13.33], [-2.79, 7.84, 13.33], [2.79, 11.81, 13.33], [-1.39, 5.87, 14.73], [1.39, 13.8, 14.73], [1.4, 9.84, 14.73], [4.18, 9.84, 14.73], [2.79, 11.86, 16.12], [-2.79, 7.92, 16.12], [0.0, 9.91, 16.12], [-0.0, 13.88, 16.12], [-0.0, 11.81, 16.12], [0.0, 15.77, 16.12], [1.4, 9.84, 17.51], [4.18, 9.84, 17.51], [-1.39, 5.87, 17.52], [1.39, 13.8, 17.52], [-0.0, 15.82, 18.91], [0.0, 11.88, 18.91], [-2.79, 5.95, 18.91], [2.79, 9.91, 18.91], [-2.79, 7.84, 18.91], [2.79, 11.81, 18.91], [-1.42, 5.89, 20.38], [1.36, 13.78, 20.23], [1.45, 9.8, 20.4], [-1.32, 1.94, 20.23], [2.79, 11.87, 21.66], [-2.78, 7.9, 21.66], [0.05, 9.9, 21.75], [-0.02, 13.93, 21.73], [0.01, 11.78, 21.72], [0.02, 15.79, 21.71], [1.23, 9.83, 23.28], [4.05, 9.78, 22.84], [-1.13, 5.79, 23.29], [-4.01, 5.93, 22.86], [-5.54, 7.88, 24.81], [0.0, 11.88, 24.37], [-3.0, 5.9, 24.4], [3.07, 9.92, 24.36], [-2.71, 7.8, 24.36], [2.77, 11.81, 24.4], [1.21, 13.68, 25.46], [-1.17, 2.1, 25.46], [1.68, 4.69, 44.28], [-2.76, 9.21, 44.55], [-1.48, 12.81, 43.49], [0.64, 3.22, 42.97], [-3.28, 9.84, 42.66], [-1.59, 10.97, 42.04], [0.13, 4.62, 41.48], [-3.85, 8.56, 41.1], [-2.01, 12.56, 40.34], [-0.32, 14.11, 39.75], [1.39, 1.99, 39.18], [-2.35, 11.22, 38.4], [-0.76, 9.91, 38.03], [-4.62, 8.33, 37.46], [2.67, 4.62, 36.88], [-1.31, 13.87, 36.51], [0.52, 1.99, 35.74], [2.24, 3.53, 35.16], [-1.62, 9.92, 34.57], [0.22, 0.65, 33.8], [1.81, 4.62, 33.43], [3.53, 5.69, 32.85], [-0.33, 12.55, 32.28], [1.25, 3.28, 31.92], [-2.53, 9.85, 31.08], [-0.77, 11.43, 30.6], [0.78, 4.49, 29.95], [-2.78, 8.63, 29.08], [-1.06, 12.51, 28.88], [0.47, 3.11, 28.1], [-3.24, 10.05, 27.43], [-1.52, 11.31, 27.32], [1.68, 9.98, 44.28], [2.81, 6.57, 44.55], [-1.48, 2.24, 43.49], [0.64, 8.5, 42.97], [2.3, 7.2, 42.66], [3.99, 8.33, 42.04], [0.13, 9.9, 41.48], [1.72, 5.92, 41.1], [3.57, 9.91, 40.34], [-0.32, 3.54, 39.75], [1.39, 7.28, 39.18], [3.23, 8.58, 38.4], [4.82, 7.26, 38.03], [0.96, 5.69, 37.46], [2.67, 9.9, 36.88], [-1.31, 3.3, 36.51], [0.52, 7.28, 35.74], [2.24, 8.82, 35.16], [3.96, 7.28, 34.57], [0.22, 5.94, 33.8], [1.81, 9.91, 33.43], [-2.05, 3.05, 32.85], [-0.33, 1.97, 32.3], [1.24, 8.57, 31.92], [3.05, 7.27, 31.05], [4.83, 8.85, 30.58], [0.87, 9.85, 29.96], [2.71, 5.72, 29.3], [-1.1, 1.98, 28.81], [0.52, 8.27, 28.17], [2.34, 7.45, 28.52], [3.75, 8.45, 27.58], [-3.9, 7.34, 44.28], [2.81, 11.85, 44.55], [-1.48, 7.53, 43.49], [0.64, 13.79, 42.97], [2.3, 12.48, 42.66], [-1.59, 5.69, 42.04], [0.13, 15.19, 41.48], [1.72, 11.2, 41.1], [-2.01, 7.27, 40.34], [-0.32, 8.82, 39.75], [1.39, 12.56, 39.18], [-2.35, 5.94, 38.4], [-0.76, 4.62, 38.03], [0.96, 10.98, 37.46], [-2.91, 7.26, 36.88], [-1.31, 8.58, 36.51], [0.52, 12.56, 35.74], [-3.34, 6.18, 35.16], [-1.62, 4.63, 34.57], [0.22, 11.22, 33.8], [-3.77, 7.26, 33.43], [-2.05, 8.33, 32.85], [-0.35, 7.25, 32.28], [1.24, 13.88, 31.91], [-2.52, 4.63, 31.1], [-0.78, 6.18, 30.56], [-4.56, 7.38, 29.98], [2.71, 11.14, 29.22], [-1.2, 7.29, 28.82], [0.53, 13.69, 28.29], [-3.26, 4.9, 28.31], [-1.75, 5.84, 27.41]], "relaxed_positions_A": [[1.21, 2.05, 6.65], [-1.24, 13.71, 6.65], [-0.0, 7.88, 7.57], [-0.03, 3.92, 7.82], [3.04, 5.9, 7.82], [-3.07, 9.89, 7.81], [2.77, 7.87, 7.69], [-2.77, 11.82, 7.81], [4.06, 5.95, 9.3], [1.21, 5.86, 9.0], [-4.08, 9.79, 9.3], [-1.24, 9.83, 9.02], [-2.8, 11.86, 10.57], [2.8, 7.92, 10.57], [-0.06, 1.98, 10.53], [0.05, 5.98, 10.53], [-0.01, 3.87, 10.53], [0.02, 7.84, 10.54], [-4.18, 9.84, 11.94], [-1.4, 9.84, 11.94], [-1.39, 13.8, 11.94], [1.39, 5.87, 11.94], [0.0, 7.89, 13.33], [0.0, 3.95, 13.33], [2.79, 5.95, 13.33], [-2.79, 9.91, 13.33], [2.79, 7.84, 13.33], [-2.79, 11.81, 13.33], [-1.39, 13.8, 14.73], [1.39, 5.87, 14.73], [-4.18, 9.84, 14.73], [-1.4, 9.84, 14.73], [-2.79, 11.86, 16.12], [2.79, 7.92, 16.12], [0.0, 1.98, 16.12], [0.0, 5.95, 16.12], [0.0, 3.88, 16.12], [0.0, 7.84, 16.12], [-4.18, 9.84, 17.51], [-1.4, 9.84, 17.51], [-1.39, 13.8, 17.52], [1.39, 5.87, 17.52], [0.0, 7.89, 18.91], [0.0, 3.95, 18.91], [2.79, 5.95, 18.91], [-2.79, 9.91, 18.91], [2.79, 7.84, 18.91], [-2.79, 11.81, 18.91], [-1.41, 13.82, 20.36], [1.39, 5.87, 20.26], [-4.14, 9.81, 20.35], [-1.4, 9.83, 20.32], [-2.76, 11.86, 21.66], [2.77, 7.88, 21.68], [-0.02, 2.0, 21.62], [-0.04, 5.95, 21.75], [0.04, 3.85, 21.67], [-0.03, 7.83, 21.75], [1.25, 1.9, 23.25], [-1.42, 9.83, 23.19], [-1.16, 13.77, 23.26], [1.57, 5.95, 22.93], [-0.02, 7.88, 24.69], [0.06, 4.01, 24.75], [2.62, 5.95, 24.41], [-2.89, 9.89, 24.33], [2.86, 7.87, 24.44], [-2.79, 11.77, 24.43], [1.37, 5.89, 25.62], [-3.43, 9.6, 26.17], [1.21, 9.98, 6.65], [-1.24, 5.78, 6.65], [-0.0, 15.81, 7.57], [-0.03, 11.84, 7.82], [-2.54, 5.9, 7.82], [2.51, 9.89, 7.81], [-2.81, 7.87, 7.69], [2.8, 11.82, 7.81], [-1.52, 5.95, 9.3], [1.21, 13.79, 9.0], [1.5, 9.79, 9.3], [-1.24, 1.91, 9.02], [2.77, 11.86, 10.57], [-2.78, 7.92, 10.57], [-0.06, 9.91, 10.53], [0.05, 13.91, 10.53], [-0.01, 11.8, 10.53], [0.02, 15.77, 10.54], [1.4, 9.84, 11.94], [4.18, 9.84, 11.94], [-1.39, 5.87, 11.94], [1.39, 13.8, 11.94], [0.0, 15.82, 13.33], [0.0, 11.88, 13.33], [-2.79, 5.95, 13.33], [2.79, 9.91, 13.33], [-2.79, 7.84, 13.33], [2.79, 11.81, 13.33], [-1.39, 5.87, 14.73], [1.39, 13.8, 14.73], [1.4, 9.84, 14.73], [4.18, 9.84, 14.73], [2.79, 11.86, 16.12], [-2.79, 7.92, 16.12], [0.0, 9.91, 16.12], [0.0, 13.88, 16.12], [0.0, 11.81, 16.12], [0.0, 15.77, 16.12], [1.4, 9.84, 17.51], [4.18, 9.84, 17.51], [-1.39, 5.87, 17.52], [1.39, 13.8, 17.52], [0.0, 15.82, 18.91], [0.0, 11.88, 18.91], [-2.79, 5.95, 18.91], [2.79, 9.91, 18.91], [-2.79, 7.84, 18.91], [2.79, 11.81, 18.91], [-1.41, 5.89, 20.37], [1.37, 13.78, 20.22], [1.45, 9.8, 20.38], [-1.33, 1.94, 20.22], [2.8, 11.86, 21.66], [-2.78, 7.89, 21.67], [0.06, 9.89, 21.75], [-0.02, 13.93, 21.73], [0.01, 11.78, 21.71], [0.02, 15.78, 21.69], [1.24, 9.82, 23.25], [4.05, 9.78, 22.82], [-1.12, 5.79, 23.28], [-3.99, 5.92, 22.85], [-5.52, 7.86, 24.85], [0.01, 11.85, 24.37], [-2.99, 5.88, 24.4], [3.09, 9.9, 24.36], [-2.72, 7.8, 24.35], [2.79, 11.8, 24.39], [1.22, 13.63, 25.44], [-1.13, 2.09, 25.42], [1.67, 4.76, 44.25], [-2.77, 9.27, 44.53], [-1.48, 12.87, 43.47], [0.63, 3.28, 42.95], [-3.28, 9.9, 42.63], [-1.6, 11.03, 42.02], [0.13, 4.68, 41.45], [-3.86, 8.62, 41.08], [-2.02, 12.62, 40.31], [-0.32, 14.17, 39.73], [1.39, 2.05, 39.15], [-2.36, 11.28, 38.38], [-0.77, 9.97, 38.01], [-4.63, 8.39, 37.43], [2.66, 4.68, 36.86], [-1.32, 13.93, 36.49], [0.52, 2.05, 35.71], [2.23, 3.6, 35.13], [-1.62, 9.98, 34.55], [0.21, 0.71, 33.77], [1.8, 4.68, 33.4], [3.52, 5.75, 32.83], [-0.33, 12.6, 32.26], [1.24, 3.33, 31.89], [-2.52, 9.93, 31.07], [-0.76, 11.48, 30.59], [0.76, 4.52, 29.93], [-2.79, 8.69, 29.08], [-1.06, 12.56, 28.88], [0.44, 3.13, 28.07], [-3.26, 10.06, 27.43], [-1.59, 11.42, 27.29], [1.67, 10.04, 44.25], [2.81, 6.63, 44.53], [-1.48, 2.3, 43.47], [0.63, 8.56, 42.95], [2.29, 7.26, 42.63], [3.98, 8.39, 42.02], [0.13, 9.97, 41.45], [1.72, 5.98, 41.08], [3.56, 9.98, 40.31], [-0.32, 3.6, 39.73], [1.39, 7.34, 39.15], [3.22, 8.64, 38.38], [4.81, 7.32, 38.01], [0.95, 5.75, 37.43], [2.66, 9.97, 36.86], [-1.32, 3.36, 36.49], [0.52, 7.34, 35.71], [2.23, 8.88, 35.13], [3.95, 7.34, 34.55], [0.21, 6.0, 33.77], [1.8, 9.97, 33.4], [-2.06, 3.11, 32.83], [-0.34, 2.03, 32.27], [1.24, 8.62, 31.9], [3.0, 7.29, 30.95], [4.8, 8.89, 30.55], [0.87, 9.9, 29.93], [2.68, 5.73, 29.24], [-1.13, 2.02, 28.79], [0.5, 8.32, 28.18], [2.33, 7.52, 28.61], [3.65, 8.53, 27.55], [-3.91, 7.4, 44.25], [2.81, 11.92, 44.53], [-1.48, 7.59, 43.47], [0.63, 13.85, 42.95], [2.29, 12.55, 42.63], [-1.6, 5.75, 42.02], [0.13, 15.25, 41.45], [1.72, 11.27, 41.08], [-2.02, 7.33, 40.31], [-0.32, 8.88, 39.73], [1.39, 12.62, 39.15], [-2.36, 6.0, 38.38], [-0.77, 4.68, 38.01], [0.95, 11.04, 37.43], [-2.91, 7.32, 36.86], [-1.32, 8.64, 36.49], [0.52, 12.62, 35.71], [-3.34, 6.24, 35.13], [-1.62, 4.7, 34.55], [0.21, 11.28, 33.77], [-3.78, 7.32, 33.4], [-2.06, 8.39, 32.83], [-0.36, 7.3, 32.26], [1.25, 13.94, 31.88], [-2.52, 4.67, 31.07], [-0.79, 6.23, 30.54], [-4.59, 7.43, 29.96], [2.7, 11.19, 29.2], [-1.22, 7.34, 28.82], [0.51, 13.75, 28.26], [-3.28, 4.96, 28.31], [-1.77, 5.9, 27.4]], "largest_force_eV_per_A": 0.071}, "notes_on_the_results": {"warnings": ["BaSrTi₂O₆'s bare levels, and so the dipole, are those of its partly filled plane, and may be far from a real surface's. So may the line-up, where the crystals hardly bond.", "In r²SCAN's narrower gaps the two crystals' bands overlap, so charge that passes between them may make the offsets too small.", "The joined cell has rearranged, moving an atom of O in BaSrTi₂O₆ by 2.1 Å, and another search could end elsewhere."]}, "run_times": ["structure search with the learned potential PET-MAD and D3 (236 atoms): 1,152 s on 16 vCPUs (AMD EPYC).", "r²SCAN+rVV10 potentials and edges of a bulk crystal in our DFT code, 2 runs (8 to 10 atoms): 9 to 10 s each on 16 vCPUs (AMD EPYC).", "HSE06 band edges of a bulk crystal in our DFT code, 2 runs (8 to 10 atoms): 11 to 15 s each on 16 vCPUs (AMD EPYC).", "r²SCAN+rVV10 relaxation of a slab in our DFT code, 5 runs (96 to 236 atoms): 99 to 1,084 s each on 16 vCPUs (AMD EPYC).", "r²SCAN+rVV10 single point of a slab in our DFT code, 5 runs (96 to 236 atoms): 51 to 405 s each on 16 vCPUs (AMD EPYC, Intel Xeon)."]}